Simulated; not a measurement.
{"material": "R-3c LaAlO₃(11-20) on R3m GeTe(11-20)", "family": "junctions of semiconductors and insulators", "design": {"substrate": "GeTe", "film": "LaAlO3", "fit": 1}, "method": "One abrupt interface between two stoichiometric slabs in vacuum, at 0 K, with the film strained to the substrate. Indices are on the axes of each space group's standard setting. Each crystal was relaxed beforehand in r²SCAN+rVV10 in VASP. The learned potential PET-MAD ranked its faces and endings, and with D3 chose the arrangement, and but for magnetic metals and some other magnets set the film's thinning and inner displacements and each slab's far face, which DFT holds as they are. r²SCAN+rVV10 in our DFT code (PAW, 480 eV, dipole correction) relaxed up to 6 Å on each side of the interface, and the same atoms of each slab alone, for up to three pairs of endings. The values are those of the pair with the highest work of separation less the cost of its two cuts, which is the potential's less what the bare slabs gain in DFT. Band edges are those of the unstrained bulk crystals in HSE06, plus any spin–orbit shift, lined up by the atoms' potentials in each slab's middle, and followed to the interface along any field there. The spin–orbit shifts of GeTe are HSE06's own, on that build. They're how far the whole zone's edges move, against the mean potential, when the coupling is turned on. The spin–orbit shifts of LaAlO₃ are from r²SCAN in VASP. For LaAlO₃, VASP's first run ended with a residual of over 0.02 in its density, so the shifts are a second's, which left the kinetic energy's density unmixed.", "check_against_measurements": {"summary": "The valence offsets were compared with published measurements on 103 pairs, whatever face was measured, and the conduction offsets on 40, many of them derived from measured gaps. They were 0.91 and 0.93 eV off (root mean square). Half of the valence offsets were within 0.38 eV, but 19 missed by over 1 eV, and the worst by 3.9 eV. Sorted afterwards, those with a face that is said to be made neutral by a partly filled plane, or with a warning of a field, did no better than predicting no change, and those with a gap of over 6 eV were about 1.2 eV off. The work and the dipole are unchecked. About a fifth of the library was added after this comparison: most of its magnets, ordered alloys and semimetals, every crystal of over 24 atoms, and those with Pr, Nd or a noble gas.", "properties": {"valence offset": {"bar": "missed, with a mean error in a change of 0.92 eV, against a bar of 0.35 and 1.76 for predicting no change", "least_change_taken_as_resolved": "0.95 eV"}, "conduction offset": {"bar": "missed, with a mean error in a change of 0.70 eV, against a bar of 0.35 and 1.42 for predicting no change", "least_change_taken_as_resolved": "0.95 eV"}}}, "known_limit": "Our DFT code often warns that a k-mesh, which is shifted off Γ, lacks the crystal's symmetry. For 107 bulk crystals with that warning, the HSE06 gaps were within 0.1 eV of VASP's. Its effect on the slabs is untested.", "warnings": ["Nothing tests how far the two crystals would react in time, or whether this interface could be grown. Other faces, endings or oxygen contents can give very different values."], "caution": "Some of these results are doubtful; see the notes after them.", "substrate": {"formula": "GeTe", "space_group": "R3m", "lattice_lengths_A": [4.177, 4.177, 10.751], "face": "(11-20)", "cells_in_the_ending": 1, "outer_planes_before_relaxing": "GeTe, GeTe at 2.1 Å", "on_the_relaxed_bare_face": "each element's outermost atom lies at a depth of 0.0 Å for Te and 0.2 Å for Ge", "hse06_gap_eV": 0.6, "r2scan_rvv10_gap_without_spin_orbit_coupling_eV": 0.55, "spin_orbit_coupling_included": true, "bare_ionisation_energy_eV": 4.65, "bare_electron_affinity_eV": 4.05}, "film": {"formula": "LaAlO3", "space_group": "R-3c", "lattice_lengths_A": [5.35, 5.35, 13.066], "face": "(11-20)", "cells_in_the_ending": 1, "outer_planes_before_relaxing": "O₂, La₂Al₂O at 1.2 Å, O at 1.4 Å, O₄ at 2.6 Å (the cut goes through a plane of O₄, and leaves it partly filled, with O₂)", "on_the_relaxed_bare_face": "each element's outermost atom lies at a depth of 0.0 Å for O, 0.9 Å for La and 1.1 Å for Al", "note": "The lattice lengths are the unstrained crystal's, and the bare levels the strained film's.", "hse06_gap_eV": 5.29, "r2scan_rvv10_gap_without_spin_orbit_coupling_eV": 4.34, "spin_orbit_coupling_included": true, "bare_ionisation_energy_eV": 7.54, "bare_electron_affinity_eV": 2.26}, "fit": "2 cells of LaAlO₃(11-20) on 3 of GeTe(11-20), with [2-201] along [1-102], in 77.8 Å² and 206 atoms; the film is strained by +0.5% and −4.1% in the plane and +0.8% along its normal", "values": {"valence_offset_eV": -3.61, "conduction_offset_eV": 1.07, "work_of_separation_J_per_m2": 0.59, "shortest_distance_across_A": 2.0, "interface_dipole_eV": -0.72, "alignment": "straddling (type I), with the lower conduction edge in GeTe and the higher valence edge in GeTe"}, "standard_errors": {}, "definitions": {"valence_offset_eV": "The film's valence edge less the substrate's.", "conduction_offset_eV": "The film's conduction edge less the substrate's.", "work_of_separation_J_per_m2": "The energy to part the interface into two relaxed slabs, with the film still strained.", "shortest_distance_across_A": "The shortest distance between an atom of the substrate and one of the film.", "interface_dipole_eV": "How far joining raises the film's levels against the substrate's, from where a common vacuum level puts them."}, "search": ["the learned potential PET-MAD, with D3's dispersion, relaxed 32 placings of 3 pairs of endings, and has a work of separation of 0.69 J/m² for this one", "GeTe ends, before relaxing and in one cell of its face, in GeTe, GeTe at 2.1 Å", "LaAlO₃ ends, before relaxing and in one cell of its face, in O₂, La₂Al₂O at 1.2 Å, O at 1.4 Å, O₄ at 2.6 Å (the cut goes through a plane of O₄, and leaves it partly filled, with O₂)"], "other_endings": ["in the same DFT with LaAlO₃ ending in O₂, La₂Al₂O at 1.4 Å, O at 1.6 Å, O₄ at 2.8 Å (the cut goes through a plane of O₄, and leaves it partly filled, with O₂), which ranks 0.08 J/m² behind: valence offset −3.64 eV, conduction offset +1.05 eV, dipole −0.64 eV and work of separation 0.61 J/m², with a bare ionisation energy of 7.65 eV for LaAlO₃ and O–Ge nearest across (its joined cell's furthest atom, of Ge, moved 0.67 Å; less sure, for the start of a reaction or of mixing)", "in the same DFT with LaAlO₃ ending in O₂, La₂Al₂O at 1.4 Å, O at 1.6 Å, O₄ at 2.8 Å (the cut goes through a plane of O₄, and leaves it partly filled, with O₂), which ranks 0.26 J/m² behind: valence offset −3.79 eV, conduction offset +0.90 eV, dipole −1.00 eV and work of separation 0.48 J/m², with a bare ionisation energy of 7.44 eV for LaAlO₃ and O–Ge nearest across (its joined cell's furthest atom, of Ge, moved 0.68 Å)"], "bonding": "shortest distance across 2.00 Å (O–Ge, the film's atom first); contacts within 1.17 times their covalent radii and 0.7 Å of both atoms' shortest: O–Ge 2.6 per nm² at 2.00–2.03 Å, La–Te 5.1 per nm² at 3.31–3.75 Å, La–Ge 1.3 per nm² at 3.61 Å", "structure": {"cell_A": [[4.6, 6.002, 0.0], [-8.358, 6.002, 0.0], [0.0, 0.0, 56.0]], "symbols": "Ge Te Ge Te Ge Te Ge Te Ge Te Ge Te Ge Te Ge Te Ge Te Ge Te Ge Te Ge Te Ge Te Ge Te Ge Te Ge Te Ge Te Ge Te Ge Te Ge Te Ge Te Ge Te Ge Te Ge Te Ge Te Ge Te Ge Te Ge Te Ge Te Ge Te Ge Te Ge Te Ge Te O O O La La Al Al O O O O O O La La Al Al O O O O O O La La Al Al O O O O O O La La Al Al O O O O O O La La Al Al O O O O O O La La Al Al O O O O O O La La Al Al O O O O O O La La Al Al O O O O O O La La Al Al O O O O O O La La Al Al O O O O O O La La Al Al O O O O O O La La Al Al O O O O O O La La Al Al O O O O O O La La Al Al O O O", "substrate_atoms": 66, "positions_from_the_learned_potential_A": [[-4.34, 6.07, 7.67], [0.07, 8.76, 7.4], [-1.96, 8.94, 9.28], [-6.56, 5.78, 9.47], [-4.13, 6.08, 11.75], [0.1, 8.8, 11.67], [-1.76, 8.99, 13.73], [-6.51, 5.79, 13.73], [-4.06, 5.99, 15.82], [0.11, 8.8, 15.82], [-1.76, 8.99, 17.91], [-6.51, 5.79, 17.91], [-4.06, 5.99, 20.0], [0.11, 8.8, 20.0], [-1.76, 8.99, 22.08], [-6.51, 5.79, 22.08], [-4.05, 6.04, 24.22], [0.08, 8.81, 24.11], [-2.02, 8.91, 26.43], [-6.58, 5.79, 26.34], [-3.8, 5.97, 28.44], [-0.03, 8.85, 28.41], [4.3, 6.07, 7.67], [-4.25, 8.76, 7.4], [2.08, 2.94, 9.28], [2.08, 5.78, 9.47], [-0.09, 0.08, 11.75], [-4.22, 8.8, 11.67], [2.28, 2.99, 13.73], [2.13, 5.79, 13.73], [4.58, 5.99, 15.82], [-4.21, 8.8, 15.82], [2.28, 2.99, 17.91], [2.13, 5.79, 17.91], [4.58, 5.99, 20.0], [-4.21, 8.8, 20.0], [2.28, 2.99, 22.08], [2.13, 5.79, 22.08], [4.56, 5.99, 24.17], [-4.18, 8.81, 24.16], [2.17, 2.91, 26.39], [2.26, 5.85, 26.43], [-0.18, 0.18, 28.17], [-4.2, 8.74, 28.29], [-0.02, 6.07, 7.67], [-0.21, 2.76, 7.4], [-2.24, 2.94, 9.28], [-2.24, 5.78, 9.47], [0.19, 6.08, 11.75], [-0.18, 2.79, 11.67], [-2.04, 2.99, 13.73], [-2.19, 5.79, 13.73], [0.26, 5.99, 15.82], [-0.17, 2.79, 15.82], [-2.04, 2.99, 17.91], [-2.19, 5.79, 17.91], [0.26, 5.99, 20.0], [-0.17, 2.79, 20.0], [-2.04, 2.99, 22.08], [-2.19, 5.79, 22.08], [0.21, 6.08, 24.08], [-0.19, 2.79, 24.16], [-2.16, 2.96, 26.19], [-2.1, 5.81, 26.32], [0.7, 6.34, 28.74], [-0.29, 2.94, 28.1], [-0.55, 8.91, 48.6], [-4.4, 7.09, 48.6], [-6.86, 6.5, 47.69], [-4.77, 5.0, 47.67], [-2.47, 8.0, 47.63], [-5.57, 7.88, 47.46], [-3.55, 11.12, 47.46], [-4.56, 9.5, 47.5], [-2.24, 10.23, 46.45], [-2.7, 5.78, 46.45], [-4.82, 7.28, 45.96], [-0.12, 8.72, 45.96], [-2.47, 8.0, 44.97], [-4.56, 9.5, 44.84], [-6.86, 6.5, 44.83], [-1.33, 9.5, 44.86], [-3.61, 6.5, 44.86], [-4.77, 5.0, 44.74], [-2.44, 5.75, 43.63], [-2.51, 10.25, 43.63], [-0.44, 8.75, 43.37], [-4.51, 7.25, 43.37], [-6.86, 6.5, 42.31], [-4.77, 5.0, 42.16], [-2.47, 8.0, 42.16], [-5.71, 8.0, 42.16], [-3.41, 11.0, 42.16], [-4.56, 9.5, 42.01], [-2.25, 10.3, 40.88], [-2.69, 5.71, 40.87], [-4.77, 7.21, 40.75], [-0.17, 8.8, 40.74], [-2.47, 8.0, 39.61], [-4.56, 9.5, 39.46], [-6.86, 6.5, 39.46], [-1.32, 9.5, 39.46], [-3.62, 6.5, 39.46], [-4.77, 5.0, 39.31], [-2.47, 5.8, 38.18], [-2.48, 10.21, 38.18], [-0.38, 8.71, 38.05], [-4.56, 7.3, 38.05], [-6.86, 6.5, 36.91], [-4.77, 5.0, 36.77], [-2.47, 8.0, 36.77], [-5.71, 8.0, 36.76], [-3.41, 11.0, 36.76], [-4.56, 9.5, 36.62], [-2.22, 10.24, 35.56], [-2.71, 5.74, 35.51], [-4.8, 7.26, 35.28], [-0.14, 8.75, 35.28], [-2.46, 7.99, 34.15], [-4.54, 9.5, 34.12], [-6.87, 6.5, 34.13], [-1.32, 9.51, 34.08], [-3.62, 6.49, 34.03], [-4.77, 5.0, 33.95], [-2.45, 5.7, 32.87], [-2.52, 10.32, 33.0], [-0.42, 8.81, 32.45], [-4.49, 7.19, 32.44], [-6.85, 6.52, 31.51], [-4.83, 4.97, 31.31], [-2.47, 8.07, 31.18], [-1.65, 5.08, 31.41], [-3.31, 10.94, 31.53], [-0.42, 6.49, 31.29], [-2.19, 10.18, 30.38], [-2.74, 5.87, 30.1], [3.63, 5.91, 48.6], [-0.22, 4.09, 48.6], [-2.68, 3.5, 47.69], [-0.59, 2.0, 47.67], [1.71, 5.0, 47.63], [-1.39, 4.88, 47.46], [0.63, 8.12, 47.46], [-0.38, 6.5, 47.5], [1.94, 7.23, 46.45], [1.48, 2.78, 46.45], [-0.65, 4.28, 45.96], [4.06, 5.72, 45.96], [1.71, 5.0, 44.97], [-0.38, 6.5, 44.84], [-2.68, 3.5, 44.83], [2.85, 6.5, 44.86], [0.57, 3.5, 44.86], [-0.59, 2.0, 44.74], [1.74, 2.75, 43.63], [1.67, 7.25, 43.63], [3.74, 5.75, 43.37], [-0.33, 4.25, 43.37], [-2.68, 3.5, 42.31], [-0.59, 2.0, 42.16], [1.71, 5.0, 42.16], [-1.53, 5.0, 42.16], [0.77, 8.0, 42.16], [-0.38, 6.5, 42.01], [1.92, 7.3, 40.88], [1.49, 2.71, 40.87], [-0.6, 4.21, 40.75], [4.01, 5.8, 40.74], [1.71, 5.0, 39.61], [-0.38, 6.5, 39.46], [-2.68, 3.5, 39.46], [2.86, 6.5, 39.46], [0.56, 3.5, 39.46], [-0.59, 2.0, 39.31], [1.71, 2.8, 38.18], [1.7, 7.21, 38.18], [3.79, 5.71, 38.05], [-0.38, 4.3, 38.05], [-2.68, 3.5, 36.91], [-0.59, 2.0, 36.77], [1.71, 5.0, 36.77], [-1.53, 5.0, 36.76], [0.77, 8.0, 36.76], [-0.38, 6.5, 36.62], [1.94, 7.25, 35.52], [1.44, 2.76, 35.57], [-0.62, 4.27, 35.28], [4.03, 5.75, 35.3], [1.7, 5.01, 34.12], [-0.4, 6.5, 34.08], [-2.68, 3.5, 34.07], [2.86, 6.53, 34.06], [0.55, 3.48, 34.09], [-0.6, 2.01, 33.98], [1.78, 2.69, 33.03], [1.66, 7.29, 32.89], [3.78, 5.85, 32.49], [-0.36, 4.18, 32.45], [-2.67, 3.48, 31.37], [-0.56, 2.0, 31.25], [1.73, 4.94, 31.4], [-5.8, 8.09, 31.53], [0.85, 7.92, 31.41], [-4.56, 9.54, 31.45], [1.91, 7.03, 30.17], [1.43, 2.9, 30.44]], "relaxed_positions_A": [[-4.34, 6.07, 7.67], [0.07, 8.76, 7.4], [-1.96, 8.94, 9.28], [-6.56, 5.78, 9.47], [-4.13, 6.08, 11.75], [0.1, 8.8, 11.67], [-1.76, 8.99, 13.73], [-6.51, 5.79, 13.73], [-4.06, 5.99, 15.82], [0.11, 8.8, 15.82], [-1.76, 8.99, 17.91], [-6.51, 5.79, 17.91], [-4.06, 5.99, 20.0], [0.11, 8.8, 20.0], [-1.76, 8.99, 22.08], [-6.51, 5.79, 22.08], [-4.05, 6.02, 24.18], [0.06, 8.78, 24.15], [-2.03, 8.92, 26.44], [-6.6, 5.77, 26.34], [-3.79, 5.93, 28.41], [-0.03, 8.82, 28.41], [4.3, 6.07, 7.67], [-4.25, 8.76, 7.4], [2.08, 2.94, 9.28], [2.08, 5.78, 9.47], [-0.09, 0.08, 11.75], [-4.22, 8.8, 11.67], [2.28, 2.99, 13.73], [2.13, 5.79, 13.73], [4.58, 5.99, 15.82], [-4.21, 8.8, 15.82], [2.28, 2.99, 17.91], [2.13, 5.79, 17.91], [4.58, 5.99, 20.0], [-4.21, 8.8, 20.0], [2.28, 2.99, 22.08], [2.13, 5.79, 22.08], [4.56, 5.99, 24.15], [-4.2, 8.78, 24.15], [2.17, 2.88, 26.35], [2.25, 5.8, 26.39], [-0.2, 0.16, 28.16], [-4.22, 8.66, 28.28], [-0.02, 6.07, 7.67], [-0.21, 2.76, 7.4], [-2.24, 2.94, 9.28], [-2.24, 5.78, 9.47], [0.19, 6.08, 11.75], [-0.18, 2.79, 11.67], [-2.04, 2.99, 13.73], [-2.19, 5.79, 13.73], [0.26, 5.99, 15.82], [-0.17, 2.79, 15.82], [-2.04, 2.99, 17.91], [-2.19, 5.79, 17.91], [0.26, 5.99, 20.0], [-0.17, 2.79, 20.0], [-2.04, 2.99, 22.08], [-2.19, 5.79, 22.08], [0.22, 6.08, 24.08], [-0.17, 2.78, 24.12], [-2.15, 2.95, 26.14], [-2.09, 5.76, 26.28], [0.73, 6.33, 28.7], [-0.29, 2.88, 28.05], [-0.55, 8.94, 48.61], [-4.4, 7.11, 48.61], [-6.86, 6.53, 47.7], [-4.77, 5.03, 47.68], [-2.47, 8.03, 47.64], [-5.57, 7.91, 47.47], [-3.55, 11.15, 47.47], [-4.56, 9.53, 47.51], [-2.24, 10.25, 46.46], [-2.7, 5.8, 46.46], [-4.83, 7.31, 45.97], [-0.12, 8.74, 45.96], [-2.47, 8.03, 44.98], [-4.56, 9.53, 44.85], [-6.86, 6.53, 44.84], [-1.33, 9.52, 44.87], [-3.62, 6.53, 44.87], [-4.77, 5.02, 44.75], [-2.44, 5.77, 43.64], [-2.51, 10.28, 43.64], [-0.44, 8.78, 43.38], [-4.51, 7.28, 43.38], [-6.87, 6.53, 42.31], [-4.78, 5.03, 42.17], [-2.47, 8.03, 42.17], [-5.71, 8.03, 42.17], [-3.41, 11.03, 42.17], [-4.56, 9.53, 42.02], [-2.26, 10.32, 40.89], [-2.69, 5.73, 40.88], [-4.78, 7.23, 40.76], [-0.17, 8.82, 40.75], [-2.48, 8.03, 39.62], [-4.56, 9.53, 39.47], [-6.86, 6.53, 39.47], [-1.32, 9.53, 39.47], [-3.62, 6.52, 39.47], [-4.78, 5.02, 39.32], [-2.47, 5.82, 38.19], [-2.48, 10.23, 38.19], [-0.39, 8.73, 38.06], [-4.56, 7.32, 38.06], [-6.87, 6.53, 36.92], [-4.78, 5.03, 36.78], [-2.47, 8.03, 36.77], [-5.71, 8.03, 36.77], [-3.41, 11.03, 36.77], [-4.56, 9.53, 36.63], [-2.21, 10.27, 35.57], [-2.73, 5.77, 35.53], [-4.81, 7.28, 35.28], [-0.13, 8.77, 35.28], [-2.46, 8.02, 34.17], [-4.54, 9.52, 34.1], [-6.87, 6.53, 34.11], [-1.32, 9.53, 34.08], [-3.63, 6.52, 34.04], [-4.77, 5.02, 33.95], [-2.45, 5.73, 32.88], [-2.52, 10.34, 33.0], [-0.42, 8.83, 32.46], [-4.5, 7.22, 32.44], [-6.85, 6.54, 31.5], [-4.83, 4.99, 31.29], [-2.47, 8.08, 31.16], [-1.65, 5.1, 31.42], [-3.31, 10.96, 31.52], [-0.42, 6.51, 31.31], [-2.18, 10.2, 30.38], [-2.74, 5.89, 30.11], [3.63, 5.93, 48.61], [-0.22, 4.11, 48.61], [-2.69, 3.53, 47.7], [-0.6, 2.02, 47.68], [1.71, 5.02, 47.64], [-1.39, 4.91, 47.47], [0.62, 8.14, 47.47], [-0.38, 6.52, 47.51], [1.94, 7.25, 46.46], [1.47, 2.8, 46.46], [-0.65, 4.3, 45.97], [4.06, 5.74, 45.96], [1.7, 5.02, 44.98], [-0.39, 6.53, 44.85], [-2.68, 3.53, 44.84], [2.85, 6.52, 44.87], [0.56, 3.53, 44.87], [-0.59, 2.02, 44.75], [1.74, 2.77, 43.64], [1.67, 7.28, 43.64], [3.74, 5.77, 43.38], [-0.33, 4.27, 43.38], [-2.69, 3.52, 42.31], [-0.6, 2.02, 42.17], [1.7, 5.03, 42.17], [-1.54, 5.02, 42.17], [0.76, 8.03, 42.17], [-0.39, 6.53, 42.02], [1.92, 7.32, 40.89], [1.49, 2.73, 40.88], [-0.6, 4.23, 40.76], [4.01, 5.82, 40.75], [1.7, 5.02, 39.62], [-0.39, 6.53, 39.47], [-2.69, 3.53, 39.47], [2.85, 6.52, 39.47], [0.55, 3.52, 39.47], [-0.6, 2.02, 39.32], [1.71, 2.82, 38.19], [1.7, 7.23, 38.19], [3.79, 5.73, 38.06], [-0.38, 4.32, 38.06], [-2.69, 3.52, 36.92], [-0.6, 2.02, 36.78], [1.7, 5.03, 36.77], [-1.54, 5.02, 36.77], [0.76, 8.03, 36.77], [-0.39, 6.53, 36.63], [1.95, 7.28, 35.54], [1.43, 2.79, 35.59], [-0.63, 4.29, 35.29], [4.03, 5.77, 35.3], [1.7, 5.04, 34.14], [-0.4, 6.53, 34.06], [-2.68, 3.52, 34.06], [2.86, 6.55, 34.06], [0.54, 3.51, 34.09], [-0.6, 2.03, 33.98], [1.78, 2.71, 33.03], [1.66, 7.32, 32.89], [3.78, 5.87, 32.49], [-0.37, 4.2, 32.46], [-2.66, 3.51, 31.39], [-0.58, 2.02, 31.23], [1.72, 4.97, 31.39], [-5.81, 8.12, 31.53], [0.85, 7.94, 31.41], [-4.56, 9.56, 31.44], [1.92, 7.06, 30.17], [1.4, 2.93, 30.44]], "largest_force_eV_per_A": 0.021}, "notes_on_the_results": {"warnings": ["LaAlO₃'s bare levels, and so the dipole, are those of its partly filled plane, and may be far from a real surface's. So may the line-up, where the crystals hardly bond.", "The crystals have begun to react or mix, and the values include that. These atoms have lost at least half of their shortest bonds to their own crystal, and are bonded to the other: 1 Ge of GeTe (from Te to O).", "The comparison with measurements had no search of the whole zone, and took every spin–orbit shift from r²SCAN, so it doesn't test how the edges of GeTe and LaAlO₃ are found here."]}, "run_times": ["structure search with the learned potential PET-MAD and D3 (206 atoms): 536 s on 16 vCPUs (Intel Xeon).", "r²SCAN+rVV10 potentials and edges of a bulk crystal in our DFT code, 2 runs (2 to 10 atoms): 9 to 11 s each on 16 vCPUs (AMD EPYC, Intel Xeon).", "HSE06 band edges of a bulk crystal in our DFT code, 2 runs (2 to 10 atoms): 6 to 11 s each on 16 vCPUs (AMD EPYC).", "r²SCAN+rVV10 relaxation of a slab in our DFT code, 7 runs (66 to 206 atoms): 43 to 2,027 s each on 16 vCPUs (AMD EPYC, Intel Xeon).", "r²SCAN+rVV10 single point of a slab in our DFT code, 7 runs (66 to 206 atoms): 37 to 589 s each on 16 vCPUs (AMD EPYC, Intel Xeon).", "HSE06 band edges of GeTe, at listed points and over the zone, in our DFT code (2 atoms): 11 s on 16 vCPUs (AMD EPYC).", "HSE06 band edges of GeTe over the zone, without and with spin–orbit coupling, each started from r²SCAN, in our DFT code (2 atoms): 110 s on 16 vCPUs (Intel Xeon).", "HSE06 band edges of LaAlO₃, at listed points and over the zone, in our DFT code (10 atoms): 15 s on 16 vCPUs (AMD EPYC)."]}